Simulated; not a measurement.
{"reaction": "Si(CH3)4 + F → Si(CH2)(CH3)3 + HF", "what": "Abstraction in the gas: F takes H from C.", "about": "One reaction of two uncharged molecules in the gas. The first is a precursor for atomic layer or chemical vapour deposition, a fragment of one or the product of its earlier exchanges, and the other a co-reactant, etchant, by-product or radical that it may meet. Such reactions run where doses overlap, and are only analogues of those on a surface. The reaction was listed by rule, so the same pair may react faster in another way, and its molecules may never have been made. Each is taken as a monomer, though some, such as BH3 and many of Al's, dimerise. Formulas show which atoms are joined, and no multiple bonds.", "method": {"program": "PySCF 2.15.1, in Gaussian basis sets with density fitting. Elements beyond Kr have scalar-relativistic core potentials, and lighter ones no relativity.", "search": "The learned potential OrbMol-v2 searched each molecule's shapes, conformers and spins. It sought the path from random guesses with the bonds half made, and by drawing the free molecules together, and followed each saddle down on both sides. Isomers of one complex are taken to interconvert freely.", "structures": "The lowest few forms of each molecule and the lowest path's saddles were relaxed in ωB97X-D3(BJ), in def2-TZVP with def2-SVP on C and H. So were that path's intermediates, and the reactants' complex and the deepest one where the potential binds them by over 34 kJ/mol, in one whole spin. That functional also gave the harmonic vibrations (by finite differences), the dipoles, the Mayer bond orders and the Hirshfeld charges, whose free atoms are spherical, spin-restricted Hartree–Fock ones.", "energies": "Single points on those structures in def2-TZVPD, with no counterpoise correction. ωB97M-V is the main method, and each molecule has the spin that is lowest in it. Open shells are unrestricted, and so is a singlet saddle, pair's complex or molecule with a partly filled d shell, where ωB97X-D3(BJ) finds that lower. Those states were tested for stability only in that functional, from which the others start. The d⁰ molecules of Cr, Ru and Os were tested too, unless a doubt says otherwise, but are taken as open shells only where all four functionals prefer that by 8 kJ/mol or more, since exact exchange favours it. Other singlet molecules are restricted and untested. r²SCAN has no exact exchange, and usually puts barriers too low. Spin–orbit coupling is left out, but for the levels of free O, OH and halogen atoms, which are from separate first-order PBE0 runs in our DFT code.", "CCSD(T)": "On restricted Hartree–Fock orbitals with a frozen core, in def2-TZVPP, plus MP2's change on going to def2-QZVPP. It isn't extrapolated to a complete basis. Transition metals' outer s and p shells, and the d shells of Ga to Br and In to I, are correlated in these valence bases with no counterpoise correction, which overbinds their saddles and complexes (by up to 26 kJ/mol, or 39%, in a few tests in MP2).", "thermal_terms": "Ideal gases at 1 bar, of rigid rotors with unscaled harmonic vibrations, each in one conformer. The entropy of modes under about 100 cm⁻¹ is damped by Grimme's formula. All the methods share these terms.", "rates": "Transition-state theory from the free reactants over each saddle, with Eckart's tunnelling. That is in series with their meeting, as hard spheres 5 Å across, and with the products' parting, by detailed balance with such a meeting (or for a single product, with its falling apart at kT/h). They're forward rates, in the limit of high pressure, with any complex in a steady state. An error of 10 kJ/mol changes one eightfold at 300 °C. The shared entropies' error can be tenfold too, and isn't in the spread."}, "known_errors": ["Against measurements on small molecules, ωB97M-V missed three of our five marks. Its reaction enthalpies are off by 7 kJ/mol on average (8%) in 27 cases with no transition metal, which passed, and by 20 (24%) in 14 with one, which missed. Its 16 rates of abstraction are off threefold on average, which passed. Its 12 other rates are off twentyfold, and their changes between like cases by 106%, which missed. The worst are its only two of transition metals: Ti(NMe2)4 with NH3 is ten million times too slow, for no known reason, and Fe(CO)4 with H2, which changes spin, 20,000 times too fast. Its 20 activation energies are off by 7 kJ/mol (42%), which missed. In that order CCSD(T), which lacks that Ti case, is off by 6%, 16%, elevenfold, eightfold and 21%. Four more cases have no calculated rate. Nearly all the rates are of silanes and germanes, and none is of Mo, W, Ru, Rh or Ir, nor of an exchange between centres, a silylation, an addition to an oxo or a transfer of O.", "In 47 random cases with a rate, most of them small, a separate search from other random starts gave one over ten times higher in 1 (2%), by 300,000 times, and over ten times lower in 2.", "DFT refines only the potential's lowest saddle for a stage, unless that fails. "], "molecules": {"Si(CH3)4": {"spin": "singlet", "reacting_bonds": ["C–H 1.10 Å, order 0.93"], "charges_e": ["C -0.24"], "dipole_D": 0.0, "symmetry_number": 12}, "F": {"spin": "doublet", "dipole_D": 0.0, "symmetry_number": 1}, "Si(CH2)(CH3)3": {"spin": "doublet", "dipole_D": 0.05, "symmetry_number": 1}, "HF": {"spin": "singlet", "reacting_bonds": ["F–H 0.93 Å, order 0.97"], "charges_e": ["F -0.22"], "dipole_D": 1.9, "symmetry_number": 1}}, "reaction_enthalpy_at_298_K_kJ_mol": {"ωB97M-V": -135.7, "PW6B95-D3(BJ)": -136.5, "PBE0-D3(BJ)": -137.2, "r²SCAN-D4": -149.5, "CCSD(T)": -143.6, "range": "13.8 kJ/mol, 10% of their mean size", "signs": "agree"}, "of_which_zero_point_kJ_mol": -11.9, "reaction_entropy_at_298_K_J_mol_K": 47.9, "ωB97M-V_reaction_free_energy_at_1_bar_kJ_mol": {"100 °C": -153.4, "200 °C": -157.9, "300 °C": -162.4, "400 °C": -166.9}, "paths": [{"whole_spin": "doublet", "tries": 76, "path": "The lowest found. A lower one may exist.", "stages": [{"no_barrier": "On the potential the free reactants can fall together into the products' complex with no barrier. ωB97X-D3(BJ) single points at 18 places on that approach, from +2 to -134 kJ/mol over those molecules in their lowest spins, show none over 4 kJ/mol, though one between two of them wouldn't show, and that functional and basis tend to bind more than ωB97M-V does."}]}], "rates": {"no_saddle": "The methods enter only by the reaction's free energy, so their agreement says nothing of the rate's error.", "°C": [100, 200, 300, 400], "log10_rate_constant_cm3_per_molecule_and_s": {"hard spheres": [-9.3, -9.2, -9.2, -9.1]}, "ωB97M-V_log10_chance_per_collision": [0.0, 0.0, 0.0, 0.0], "ωB97M-V_limited_at_300_°C_by": "the reactants' meeting, so this is only a ceiling, and the need to line up can make the real rate far lower"}, "run_times": ["search over shapes, conformers and spins, with the learned potential OrbMol-v2, 3 runs (2 to 17 atoms): 12 to 30 s each on 4 vCPUs (AMD EPYC).", "ωB97X-D3(BJ) relaxations and vibrations, and single points in four functionals, in PySCF (17 atoms): 282 s on 8 vCPUs (AMD EPYC).", "ωB97X-D3(BJ) relaxations and vibrations, and single points in four functionals, in PySCF, 3 runs (1 to 16 atoms): 7 to 854 s each on 4 vCPUs (AMD EPYC, Intel Xeon).", "search for a reaction's path, with the learned potential OrbMol-v2 (18 atoms): 233 s on 16 vCPUs (Intel Xeon).", "ωB97X-D3(BJ) single points along a path, in PySCF (18 atoms): 788 s on 8 vCPUs (AMD EPYC).", "CCSD(T) in a triple-zeta basis, and MP2 in that and a quadruple-zeta one, in PySCF, 2 runs (16 to 17 atoms): 1,135 to 2,782 s each on 16 vCPUs (AMD EPYC).", "CCSD(T) in a triple-zeta basis, and MP2 in that and a quadruple-zeta one, in PySCF, 2 runs (1 to 2 atoms): 4 to 5 s each on 4 vCPUs (AMD EPYC, Intel Xeon)."]}